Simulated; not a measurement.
{"formula": "Rb2Na2GeS4", "space_group": "C2/c", "property": "band gap", "method": {"name": "HSE06, without phonons or spin–orbit coupling, but for the values that name the coupling", "program": "dft", "known_error": "In our tests on 150 semiconductors to which it gave 1 to 4 eV, HSE06 missed the measured gap by 0.3 eV on average, and was up to about 1 eV too narrow in ionic ones."}, "structure": {"cell": {"a": 7.582, "b": 21.09, "c": 6.851, "beta": 115.89}, "sites": [["Rb", "4e", 0, 0.0602, 0.25], ["Rb", "4e", 0, 0.816, 0.25], ["Na", "4e", 0, 0.2606, 0.25], ["Na", "4e", 0, 0.4589, 0.25], ["Ge", "4e", 0, 0.6212, 0.25], ["S", "8f", 0.1793, 0.3189, 0.6356], ["S", "8f", 0.2113, 0.4376, 0.0179]], "relaxed_in": "r²SCAN+rVV10", "starting_structure": "a guess, made by putting other elements into another crystal's structure, and relaxing or resizing it with learned potentials"}, "values": {"band_gap_eV": 3.53, "gap_type": "direct", "valence_top_at": "Γ", "conduction_bottom_at": "Γ", "least_direct_gap_eV": 3.53, "band_gap_with_spin_orbit_eV": 3.53}, "ground_state": {"method": "r²SCAN+rVV10", "program": "dft", "energy_above_hull_meV_per_atom": 0, "band_gap_eV": 2.86, "magnetic_order": "none"}, "notes_on_the_results": {"notes": ["Spin–orbit coupling doesn't change the gap in r²SCAN on this structure, and so is taken not to change HSE06's."]}, "run_times": {"this_property": ["HSE06 single point with band energies (18 atoms, 24 k-points, bands at 3 k-points): 34 s on 32 vCPUs (Intel Xeon).", "r²SCAN single point (18 atoms, 24 k-points): 24 s on 4 vCPUs (Intel Xeon).", "r²SCAN single point (18 atoms, 81 k-points): 9 s on 16 vCPUs (AMD EPYC).", "r²SCAN single point with band energies (18 atoms, 24 k-points, bands at 60 k-points): 10 s on 16 vCPUs (AMD EPYC).", "r²SCAN single point with band energies (18 atoms, 24 k-points, bands at 5 k-points): 25 s on 4 vCPUs (Intel Xeon).", "r²SCAN+SOC single point with band energies (18 atoms, 24 k-points, with a search for the band edges over many further k-points): 14 s on 16 vCPUs (AMD EPYC).", "Together these used 30 vCPU-minutes.", "Of these, the runs added for a study of the band edges with spin–orbit coupling (methods run: r²SCAN, r²SCAN+SOC) used 12 vCPU-minutes.", "A calculation may also rest on runs that weren't added for it."]}}